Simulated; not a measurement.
{"title": "Ordered monolayers of R–PO(OH)₂ (R = 11-aminoundecyl) on bare TiN(100)", "method": "Plane-wave PAW DFT in VASP 6.6.1, at 0 K with no vibrations. rev-vdW-DF2 relaxed the structures, and r²SCAN+rVV10, optB88-vdW and BEEF-vdW are single points on those. The three vdW-DFs use VASP's recommended PAW datasets at 500 eV, and r²SCAN+rVV10 harder ones at 600 eV. The single points have real-space projectors, a dipole correction and on a metal a finer mesh of k-points than the relaxations. Smearing is Gaussian, of 0.15 eV on a metal and otherwise 0.03, and energies are extrapolated to none. At each density, rigid molecules with extended chains were packed from random starts, the learned potential PET-MAD-S with D3 relaxed and varied the best of those, and DFT relaxed the lowest few. The free molecule is the lowest of up to four conformers, with its chain extended. A second search on the potential began from the lowest arrangements of the heads and their protons that it had found with ethyl tails.", "known_errors": "This kind of calculation missed our marks against measured monolayers, each of which was compared at its measured density, or else at the one with the lowest energy per molecule. For 33 layers the change of work function was off by 0.5 to 0.6 eV (69 to 87%, by the functional), mostly too negative, which is about as poor as guessing one value. Only 8 of those were measured from a clean face, and there rev-vdW-DF2 was off by 0.4 eV (56%). The tilts of 22 were off by 23° (109%), mostly too large. The thicknesses of 13 were off by 18%, and the densities of 18 by 19%, both mostly too small. The energies are unchecked. A second, harder search of 55 random layers found a packing over 0.1 eV lower for 3 of them, by up to 0.3 eV (16%). It moved their changes of work function, which depend strongly on the packing, by about 0.14 eV (12%) on average, and by up to 1.6 eV. Finer k-points moved 16 layers' energies by at most 0.02 eV (0.3% on average). The layer is a perfect crystal with at most three molecules in its cell, on a flat face. So small a cell can space the heads unevenly, which overstates a layer's crowding. A real layer has disordered chains, domains and pinholes, and may rebuild the face, as thiolates do on Cu, Ag and Au by binding adatoms. The search started from the stated form of the head, with acidic protons free to move, so another form may be lower. No barrier to forming the layer, or to its falling apart, was calculated. The energies leave out the entropy that a gas loses on binding, and any solvent, so they don't by themselves say which density forms. ", "face": {"name": "bare TiN(100)", "made": "The slab was cut from the bulk crystal, with 4 atomic layers. The lowest 2 are held at the bulk's places. It keeps the lattice constants of r²SCAN+rVV10, and was relaxed again in each layer's own cell."}, "molecule": {"formula": "C₁₁H₂₆NO₃P", "smiles": "OP(=O)(O)CCCCCCCCCCCN", "R": "11-aminoundecyl"}, "equation": "R–PO(OH)₂ → RPO₃H* + ½ H₂", "notation": "* marks what is on the face, and a negative energy is downhill from the clean face and the gas. A tilt is from the face's normal, and the thickness runs from the clean face's highest atom to each molecule's highest, both other than H, and is averaged over the cell's molecules. The change of work function is that of the vacuum level over the face, against that under the slab.", "layers": [{"molecules_per_nm²": 4.48, "area_per_molecule_Å²": 22.3, "molecules_in_the_cell": 2, "k_points": "6×6", "energy_of_the_equation_per_molecule_eV": {"rev-vdW-DF2": -4.04, "r²SCAN+rVV10": -4.42, "optB88-vdW": -4.66, "BEEF-vdW": -3.4}, "energy_per_area_in_rev-vdW-DF2_eV_per_nm²": -18.1, "change_of_work_function_eV": {"rev-vdW-DF2": 0.27, "r²SCAN+rVV10": 0.41, "optB88-vdW": 0.32, "BEEF-vdW": 0.42}, "work_function_of_the_clean_slab_eV": {"rev-vdW-DF2": 3.19, "r²SCAN+rVV10": 2.78, "optB88-vdW": 3.18, "BEEF-vdW": 3.14}, "tilt_of_each_tail_degrees": [39, 40], "thickness_Å": 15.0, "gauche_bonds_within_the_cell's_tails": 0, "each_molecule's_bonds_to_the_face_Å": ["O–Ti 2.04, O–Ti 2.10", "O–Ti 2.02, O–Ti 2.11"], "packings_relaxed_with_the_potential": 236, "DFT's_other_packings_above_it_eV_per_molecule": [0.15, 0.18]}, {"molecules_per_nm²": 3.74, "area_per_molecule_Å²": 26.8, "molecules_in_the_cell": 1, "k_points": "7×10", "energy_of_the_equation_per_molecule_eV": {"rev-vdW-DF2": -4.0, "r²SCAN+rVV10": -4.37, "optB88-vdW": -4.6, "BEEF-vdW": -3.36}, "energy_per_area_in_rev-vdW-DF2_eV_per_nm²": -14.9, "change_of_work_function_eV": {"rev-vdW-DF2": -0.19, "r²SCAN+rVV10": -0.06, "optB88-vdW": -0.14, "BEEF-vdW": -0.04}, "work_function_of_the_clean_slab_eV": {"rev-vdW-DF2": 3.2, "r²SCAN+rVV10": 2.8, "optB88-vdW": 3.2, "BEEF-vdW": 3.15}, "tilt_of_each_tail_degrees": [49], "thickness_Å": 12.7, "gauche_bonds_within_the_cell's_tails": 0, "each_molecule's_bonds_to_the_face_Å": ["O–Ti 2.06, O–Ti 2.08"], "packings_relaxed_with_the_potential": 240, "DFT's_other_packings_above_it_eV_per_molecule": [0.0, 0.06]}, {"molecules_per_nm²": 3.2, "area_per_molecule_Å²": 31.2, "molecules_in_the_cell": 2, "k_points": "5×6", "energy_of_the_equation_per_molecule_eV": {"rev-vdW-DF2": -3.91, "r²SCAN+rVV10": -4.27, "optB88-vdW": -4.49, "BEEF-vdW": -3.34}, "energy_per_area_in_rev-vdW-DF2_eV_per_nm²": -12.5, "change_of_work_function_eV": {"rev-vdW-DF2": -0.36, "r²SCAN+rVV10": -0.24, "optB88-vdW": -0.32, "BEEF-vdW": -0.22}, "work_function_of_the_clean_slab_eV": {"rev-vdW-DF2": 3.18, "r²SCAN+rVV10": 2.79, "optB88-vdW": 3.19, "BEEF-vdW": 3.14}, "tilt_of_each_tail_degrees": [57, 55], "thickness_Å": 11.4, "gauche_bonds_within_the_cell's_tails": 0, "each_molecule's_bonds_to_the_face_Å": ["O–Ti 2.04, O–Ti 2.15", "O–Ti 2.03, O–Ti 2.11"], "packings_relaxed_with_the_potential": 240, "DFT's_other_packings_above_it_eV_per_molecule": [0.05, 0.22]}], "between_the_densities": {"molecules_per_nm²_with_the_lowest_energy_per_molecule": {"rev-vdW-DF2": 4.48, "r²SCAN+rVV10": 4.48, "optB88-vdW": 4.48, "BEEF-vdW": 4.48}, "one_density_is_within_0.05_eV_of_the_lowest_in_every_method": true, "energy_of_each_added_molecule_eV": {"from 3.20 to 3.74 per nm²": {"rev-vdW-DF2": -4.5, "r²SCAN+rVV10": -5.0, "optB88-vdW": -5.2, "BEEF-vdW": -3.5}, "from 3.74 to 4.48 per nm²": {"rev-vdW-DF2": -4.3, "r²SCAN+rVV10": -4.7, "optB88-vdW": -5.0, "BEEF-vdW": -3.6}}, "note": "An added molecule's energy is a small difference between two layers, which magnifies their errors several times."}, "structure_of_one_layer": {"molecules_per_nm²": 4.48, "cell_Å": [[5.799, 3.314, 0.0], [-3.314, 5.799, 0.0], [0.0, 0.0, 42.0]], "atoms_Å": ["Ti -0.41 2.07 1.00 held", "N 1.66 2.49 1.00 held", "Ti 1.66 2.49 3.11 held", "N 3.73 2.90 3.11 held", "Ti 3.73 2.93 5.22", "N -0.00 -0.00 5.26", "Ti -0.01 -0.00 7.39", "N 2.89 7.02 7.30", "Ti 1.24 4.56 1.00 held", "N 3.31 4.97 1.00 held", "Ti 3.31 4.97 3.11 held", "N -0.41 2.07 3.11 held", "Ti -0.42 2.07 5.24", "N 1.66 2.48 5.26", "Ti 1.66 2.50 7.37", "N -1.24 6.23 7.34", "Ti 2.90 7.04 1.00 held", "N -0.83 4.14 1.00 held", "Ti -0.83 4.14 3.11 held", "N 1.24 4.56 3.11 held", "Ti 1.24 4.53 5.23", "N 3.31 4.97 5.26", "Ti 3.33 4.97 7.40", "N 3.74 2.89 7.30", "Ti -1.24 6.21 1.00 held", "N 0.83 6.63 1.00 held", "Ti 0.83 6.63 3.11 held", "N 2.90 7.04 3.11 held", "Ti 2.93 7.04 5.22", "N -0.82 4.15 5.26", "Ti -0.84 4.14 7.38", "N -0.41 2.07 7.35", "Ti 3.73 2.90 1.00 held", "N 0.00 0.00 1.00 held", "Ti 0.00 0.00 3.11 held", "N -1.24 6.21 3.11 held", "Ti -1.27 6.22 5.24", "N 0.83 6.63 5.24", "Ti 0.83 6.63 7.22", "N 1.23 4.57 7.33", "O 2.31 -1.52 9.47", "P 1.24 -0.71 10.25", "O 0.03 -0.29 9.41", "O 1.94 0.55 10.87", "C 0.73 -1.64 11.70", "C 1.86 -2.23 12.54", "C 1.30 -2.86 13.82", "C 2.29 -3.69 14.62", "C 1.65 -4.34 15.84", "C 2.59 -5.26 16.63", "C 1.92 -5.94 17.82", "C 2.87 -6.87 18.58", "C 2.22 -7.57 19.78", "C 3.18 -8.52 20.50", "C 2.57 -9.24 21.70", "N 3.50 -10.25 22.23", "H 1.89 1.39 10.27", "H 0.14 -0.93 12.31", "H 0.04 -2.43 11.36", "H 2.61 -1.46 12.79", "H 2.40 -3.00 11.94", "H 0.43 -3.49 13.56", "H 0.89 -2.05 14.46", "H 2.72 -4.48 13.97", "H 3.15 -3.06 14.93", "H 0.77 -4.93 15.52", "H 1.26 -3.56 16.52", "H 3.47 -4.68 16.98", "H 3.00 -6.03 15.95", "H 1.52 -5.17 18.51", "H 1.05 -6.52 17.47", "H 3.75 -6.30 18.93", "H 3.26 -7.64 17.89", "H 1.83 -6.81 20.49", "H 1.33 -8.14 19.44", "H 4.08 -7.96 20.83", "H 3.54 -9.28 19.78", "H 1.65 -9.76 21.38", "H 2.26 -8.48 22.45", "H 3.09 -10.72 23.04", "H 4.37 -9.82 22.54", "O 3.26 4.84 9.41", "P 2.39 3.90 10.25", "O 1.86 2.67 9.46", "O 1.16 4.68 10.85", "C 3.34 3.30 11.65", "C 2.54 2.74 12.84", "C 3.39 1.76 13.65", "C 2.69 1.08 14.81", "C 3.62 0.13 15.57", "C 2.98 -0.56 16.77", "C 3.94 -1.48 17.53", "C 3.30 -2.15 18.74", "C 4.24 -3.07 19.52", "C 3.55 -3.72 20.72", "C 4.44 -4.67 21.51", "N 3.68 -5.23 22.64", "H 0.32 4.53 10.29", "H 3.97 2.51 11.21", "H 4.02 4.11 11.97", "H 1.63 2.22 12.49", "H 2.19 3.57 13.48", "H 4.29 2.28 14.03", "H 3.76 0.98 12.95", "H 2.28 1.84 15.51", "H 1.81 0.52 14.44", "H 4.51 0.69 15.91", "H 4.00 -0.64 14.87", "H 2.10 -1.15 16.44", "H 2.58 0.20 17.47", "H 4.34 -2.25 16.84", "H 4.82 -0.89 17.86", "H 2.42 -2.74 18.41", "H 2.91 -1.37 19.42", "H 4.63 -3.86 18.85", "H 5.13 -2.50 19.87", "H 2.65 -4.27 20.38", "H 3.18 -2.93 21.41", "H 5.30 -4.12 21.92", "H 4.84 -5.45 20.83", "H 4.26 -5.85 23.21", "H 2.90 -5.80 22.29"]}, "run_times": ["rev-vdW-DF2 relaxation of a molecule in VASP, with the learned potential PET-MAD-S choosing the steps, 4 runs (42 atoms): 250 to 518 s each on 32 vCPUs (AMD EPYC, Intel Xeon).", "single points of a molecule in VASP, in rev-vdW-DF2, optB88-vdW, BEEF-vdW (42 atoms): 497 s on 32 vCPUs (AMD EPYC).", "single points of a molecule in VASP, in r²SCAN+rVV10 (42 atoms): 528 s on 32 vCPUs (Intel Xeon).", "rev-vdW-DF2 relaxation of a molecule in VASP, with the learned potential PET-MAD-S choosing the steps (2 atoms): 160 s on 8 vCPUs (AMD EPYC).", "single points of a molecule in VASP, in rev-vdW-DF2, optB88-vdW, BEEF-vdW (2 atoms): 206 s on 8 vCPUs (AMD EPYC).", "single points of a molecule in VASP, in r²SCAN+rVV10 (2 atoms): 183 s on 8 vCPUs (AMD EPYC).", "search over packings with the learned potential PET-MAD-S and D3, 12 runs (64 to 138 atoms): 311 to 981 s each on 32 vCPUs (AMD EPYC, Intel Xeon).", "rev-vdW-DF2 relaxation in VASP, with the learned potential PET-MAD-S choosing the steps, 13 runs (56 to 138 atoms): 1,503 to 7,624 s each on 32 vCPUs (AMD EPYC, Intel Xeon).", "rev-vdW-DF2 relaxation in VASP, with the learned potential PET-MAD-S choosing the steps, 5 runs (24 to 40 atoms): 1,308 to 7,498 s each on 16 vCPUs (AMD EPYC, Intel Xeon).", "single points in VASP, in rev-vdW-DF2, optB88-vdW, BEEF-vdW, 5 runs (56 to 138 atoms): 1,641 to 13,593 s each on 32 vCPUs (AMD EPYC, Intel Xeon).", "single points in VASP, in rev-vdW-DF2, optB88-vdW, BEEF-vdW, 3 runs (24 to 40 atoms): 1,987 to 7,409 s each on 16 vCPUs (AMD EPYC).", "single points in VASP, in r²SCAN+rVV10, 6 runs (24 to 138 atoms): 3,061 to 10,729 s each on 32 vCPUs (AMD EPYC).", "single points in VASP, in rev-vdW-DF2, with spin, 3 runs (65 to 138 atoms): 876 to 3,315 s each on 32 vCPUs (AMD EPYC).", "search over packings with the learned potential PET-MAD-S and D3, 6 runs (36 to 65 atoms): 160 to 606 s each on 16 vCPUs (AMD EPYC, Intel Xeon)."]}